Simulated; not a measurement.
{"property": "segregation of a dopant, solute or vacancy to a planar fault", "host": "InAs", "host_structure": "zinc-blende", "fault": "coherent twin boundary on (1 1 1)", "guest": "interstitial He, neutral", "series": ["Interstitials at the coherent twin boundary on (1 1 1) in zinc-blende InAs"], "definition": "A segregation energy is that of the cell with the guest at a site, less that with it at the reference, 7.5 Å from the fault's middle. A negative one means that the fault binds the guest. The twin is a rotated one, which keeps the crystal's polarity. The record is for this charge alone, which needn't be the stable one.", "method": "r²SCAN, with plane waves and PAW, in a fixed periodic cell of 240 sites, in which the faults lie 18 Å apart and the guest 15.0 Å from its images. The learned potential PET-MAD, which knows no charge, relaxed 25 starts, in the empty spheres and bonds near the fault and far from it. r²SCAN relaxed every atom from 8 starts, among them the potential's lowest forms, shaken and without symmetry. The plane waves faded out smoothly about a cutoff of 390 eV, with Gaussian smearing of 0.01 eV, and energies are taken to zero width. The k-mesh was 2×2×1, shifted off Γ. The DFT code's search for lower electronic states ran on each final structure, and included magnetic ones. HSE06 and PBEsol repeated the main sites as single points on r²SCAN's structures, at 300 and 300 eV. The structures were scaled by 0.996 for PBEsol, which brings the pure host to that functional's own volume. There is no spin–orbit coupling, and no vibration or temperature. Neighbours are listed out to 3.23 Å, or to 1.22 times the nearest one's distance if that is more.", "known_errors": "No segregation energy has been checked against a measurement. Wider or longer cells moved ten guests' energies by 0.003 eV (3%) on average, and at most by 0.019. A search with about three times the starts, and harder shakes, changed one of 32 cases drawn at random by over 0.01 eV: an interstitial H, by 0.08. None of those guests had a lone pair.", "segregation_energy_on_the_lowest_site_found_in_the_fault's_own_layers_eV": {"r2SCAN": -0.164, "HSE06": -0.166, "PBEsol": -0.16}, "agreement": "The methods agree on the sign. They span 0.006, or 4% of their mean size.", "sites": [{"height_ang": -0.09, "segregation_energy_eV": {"r2SCAN": -0.164, "HSE06": -0.166, "PBEsol": -0.16}, "r2SCAN": {"neighbours_ang": "3 In at 2.829, 3 As at 2.899, 3 As at 3.262, 3 In at 3.384", "bader_charge_e": -0.06, "gap_on_a_mesh_that_misses_the_band_edges_eV": 1.22}}, {"height_ang": 3.09, "segregation_energy_eV": {"r2SCAN": 0.004}, "r2SCAN": {"neighbours_ang": "1 In at 2.699, 3 In at 2.705, 6 As at 3.053", "bader_charge_e": -0.07, "gap_on_a_mesh_that_misses_the_band_edges_eV": 1.22}}, {"height_ang": 6.62, "segregation_energy_eV": {"r2SCAN": 0.0}, "r2SCAN": {"neighbours_ang": "4 In at 2.704, 6 As at 3.053", "bader_charge_e": -0.07, "gap_on_a_mesh_that_misses_the_band_edges_eV": 1.22}}, {"height_ang": -6.62, "segregation_energy_eV": {"r2SCAN": 0.078}, "r2SCAN": {"neighbours_ang": "4 As at 2.691, 6 In at 3.060", "bader_charge_e": -0.07, "gap_on_a_mesh_that_misses_the_band_edges_eV": 1.22}}, {"height_ang": -7.5, "role": "the reference", "stands_at_eV": 0.0, "r2SCAN": {"neighbours_ang": "4 In at 2.703, 6 As at 3.053", "bader_charge_e": -0.07, "gap_on_a_mesh_that_misses_the_band_edges_eV": 1.22}}, {"height_ang": 7.5, "segregation_energy_eV": {"r2SCAN": 0.078}, "r2SCAN": {"neighbours_ang": "4 As at 2.691, 6 In at 3.060", "bader_charge_e": -0.07, "gap_on_a_mesh_that_misses_the_band_edges_eV": 1.22}}], "relaxation_volume_at_the_reference_from_the_cell's_pressure_r2SCAN_ang3": 4.0, "clean_fault_r2SCAN": {"energy_mJ_per_m2": 13.7, "expansion_along_the_normal_ang": 0.008, "volume_for_each_site_ang3": 28.51}, "perfect_crystal_r2SCAN": {"space_group": "F-43m (216)", "unstrained_cell_to_which_the_indices_refer": {"a_ang": 6.109, "b_ang": 6.109, "c_ang": 6.109, "alpha": 90.0, "beta": 90.0, "gamma": 90.0}, "bulk_modulus_at_fixed_shape_and_sites_GPa": 57, "unstrained_gap_eV": 0.09}, "structures_r2SCAN": {"about": "The atoms are those nearest the guest, in Å from it, with z along the fault's normal.", "cell_ang": [[12.959, -7.482, 0.0], [0.0, 14.964, 0.0], [0.0, 0.0, 35.287]], "at_a_height_of_-0.09_ang": ["He 0.000 0.000 0.000", "In 0.000 -2.540 -1.245", "In -2.200 1.271 -1.245", "In 2.201 1.271 -1.245", "As 2.187 1.263 1.422", "As 0.000 -2.526 1.422", "As -2.188 1.263 1.422", "As -2.153 -1.243 -2.111", "As 2.153 -1.243 -2.111", "As 0.000 2.487 -2.111", "In 2.156 -1.246 2.290", "In -0.001 2.491 2.290", "In -2.158 -1.246 2.290"], "at_the_reference": ["He 0.000 0.000 0.000", "In -2.207 -1.274 -0.902", "In 0.000 -0.001 2.703", "In 0.000 2.549 -0.901", "In 2.207 -1.274 -0.902", "As -2.158 1.246 -1.764", "As 0.000 2.493 1.763", "As 0.000 -2.492 -1.764", "As 2.158 1.246 -1.764", "As -2.159 -1.247 1.763", "As 2.159 -1.247 1.763"]}, "run_times": ["r²SCAN relaxation of the perfect crystal, in the DFT code (2 atoms): 10 s on 8 vCPUs (AMD EPYC).", "r²SCAN relaxation of a fault, with single points of it and of the perfect crystal, in the DFT code (20 atoms): 141 s on 16 vCPUs (AMD EPYC).", "a search of a guest's sites and forms on the learned potential PET-MAD (240 atoms): 242 s on 16 vCPUs (AMD EPYC).", "r²SCAN runs of the wide cell without a guest, in the DFT code, 2 runs (240 atoms): 119 to 528 s each on 16 vCPUs (AMD EPYC, Intel Xeon).", "r²SCAN relaxation and single point of a guest at one site, in the DFT code, 8 runs (241 atoms): 1,497 to 3,563 s each on 16 vCPUs (Intel Xeon).", "HSE06 single points on r²SCAN's structures, in the DFT code (241 atoms): 85 s on one H100.", "PBEsol search for the perfect crystal's volume, in the DFT code (2 atoms): 4 s on 8 vCPUs (AMD EPYC).", "PBEsol single points on r²SCAN's structures, in the DFT code, 2 runs (241 atoms): 690 to 928 s each on 16 vCPUs (Intel Xeon)."]}